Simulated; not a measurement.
{"reaction": "WO2(CH3)Cl + Al(CH3)3 → WO2(CH3)2 + Al(CH3)2Cl", "what": "Exchange of ligands in the gas: Cl on W changes places with CH3 on the Al of Al(CH3)3.", "about": "One reaction of two uncharged molecules in the gas. The first is a precursor for atomic layer or chemical vapour deposition, a fragment of one or the product of its earlier exchanges, and the other a co-reactant, etchant, by-product or radical that it may meet. Such reactions run where doses overlap, and are only analogues of those on a surface. The reaction was listed by rule, so the same pair may react faster in another way, and its molecules may never have been made. Each is taken as a monomer, though some, such as BH3 and many of Al's, dimerise. Formulas show which atoms are joined, and no multiple bonds.", "method": {"program": "PySCF 2.15.1, in Gaussian basis sets with density fitting. Elements beyond Kr have scalar-relativistic core potentials, and lighter ones no relativity.", "search": "The learned potential OrbMol-v2 searched each molecule's shapes, conformers and spins. It sought the path from random guesses with the bonds half made, and by drawing the free molecules together, and followed each saddle down on both sides. Isomers of one complex are taken to interconvert freely.", "structures": "The lowest few forms of each molecule and the lowest path's saddles were relaxed in ωB97X-D3(BJ), in def2-TZVP with def2-SVP on C and H. So were that path's intermediates, and the reactants' complex and the deepest one where the potential binds them by over 34 kJ/mol, in one whole spin. That functional also gave the harmonic vibrations (by finite differences), the dipoles, the Mayer bond orders and the Hirshfeld charges, whose free atoms are spherical, spin-restricted Hartree–Fock ones.", "energies": "Single points on those structures in def2-TZVPD, with no counterpoise correction. ωB97M-V is the main method, and each molecule has the spin that is lowest in it. Open shells are unrestricted, and so is a singlet saddle, pair's complex or molecule with a partly filled d shell, where ωB97X-D3(BJ) finds that lower. Those states were tested for stability only in that functional, from which the others start. The d⁰ molecules of Cr, Ru and Os were tested too, unless a doubt says otherwise, but are taken as open shells only where all four functionals prefer that by 8 kJ/mol or more, since exact exchange favours it. Other singlet molecules are restricted and untested. r²SCAN has no exact exchange, and usually puts barriers too low. Spin–orbit coupling is left out, but for the levels of free O, OH and halogen atoms, which are from separate first-order PBE0 runs in our DFT code.", "CCSD(T)": "On restricted Hartree–Fock orbitals with a frozen core, in def2-TZVPP, plus MP2's change on going to def2-QZVPP. It isn't extrapolated to a complete basis. Transition metals' outer s and p shells, and the d shells of Ga to Br and In to I, are correlated in these valence bases with no counterpoise correction, which overbinds their saddles and complexes (by up to 26 kJ/mol, or 39%, in a few tests in MP2).", "thermal_terms": "Ideal gases at 1 bar, of rigid rotors with unscaled harmonic vibrations, each in one conformer. The entropy of modes under about 100 cm⁻¹ is damped by Grimme's formula. All the methods share these terms.", "rates": "Transition-state theory from the free reactants over each saddle, with Eckart's tunnelling. That is in series with their meeting, as hard spheres 5 Å across, and with the products' parting, by detailed balance with such a meeting (or for a single product, with its falling apart at kT/h). They're forward rates, in the limit of high pressure, with any complex in a steady state. An error of 10 kJ/mol changes one eightfold at 300 °C. The shared entropies' error can be tenfold too, and isn't in the spread."}, "known_errors": ["Against measurements on small molecules, ωB97M-V missed three of our five marks. Its reaction enthalpies are off by 7 kJ/mol on average (8%) in 27 cases with no transition metal, which passed, and by 20 (24%) in 14 with one, which missed. Its 16 rates of abstraction are off threefold on average, which passed. Its 12 other rates are off twentyfold, and their changes between like cases by 106%, which missed. The worst are its only two of transition metals: Ti(NMe2)4 with NH3 is ten million times too slow, for no known reason, and Fe(CO)4 with H2, which changes spin, 20,000 times too fast. Its 20 activation energies are off by 7 kJ/mol (42%), which missed. In that order CCSD(T), which lacks that Ti case, is off by 6%, 16%, elevenfold, eightfold and 21%. Four more cases have no calculated rate. Nearly all the rates are of silanes and germanes, and none is of Mo, W, Ru, Rh or Ir, nor of an exchange between centres, a silylation, an addition to an oxo or a transfer of O.", "In 47 random cases with a rate, most of them small, a separate search from other random starts gave one over ten times higher in 1 (2%), by 300,000 times, and over ten times lower in 2.", "DFT refines only the potential's lowest saddle for a stage, unless that fails. "], "molecules": {"WO2(CH3)Cl": {"spin": "singlet", "reacting_bonds": ["W–Cl 2.27 Å, order 1.07"], "charges_e": ["W +0.79"], "dipole_D": 2.96, "symmetry_number": 1}, "Al(CH3)3": {"spin": "singlet", "reacting_bonds": ["Al–C 1.96 Å, order 1.05"], "dipole_D": 0.01, "symmetry_number": 6}, "WO2(CH3)2": {"spin": "singlet", "reacting_bonds": ["W–C 2.11 Å, order 1.04"], "charges_e": ["W +0.80"], "dipole_D": 3.9, "symmetry_number": 2}, "Al(CH3)2Cl": {"spin": "singlet", "reacting_bonds": ["Al–Cl 2.11 Å, order 1.14"], "charges_e": ["Al +0.58"], "dipole_D": 2.18, "symmetry_number": 2}}, "reaction_enthalpy_at_298_K_kJ_mol": {"ωB97M-V": -36.2, "PW6B95-D3(BJ)": -32.7, "PBE0-D3(BJ)": -33.7, "r²SCAN-D4": -31.9, "CCSD(T)": -33.5, "range": "4.3 kJ/mol, 13% of their mean size", "signs": "agree"}, "of_which_zero_point_kJ_mol": 0.4, "reaction_entropy_at_298_K_J_mol_K": 2.9, "ωB97M-V_reaction_free_energy_at_1_bar_kJ_mol": {"100 °C": -37.4, "200 °C": -37.8, "300 °C": -38.3, "400 °C": -38.7}, "paths": [{"whole_spin": "singlet", "tries": 88, "path": "The lowest found. A lower one may exist.", "stages": [{"imaginary_mode_cm-1": "108i", "enthalpy_over_the_free_reactants_at_298_K_kJ_mol": {"ωB97M-V": -57.2, "PW6B95-D3(BJ)": -55.9, "PBE0-D3(BJ)": -51.9, "r²SCAN-D4": -48.3, "CCSD(T)": -51.7, "range": "8.9 kJ/mol, 17% of their mean size", "signs": "agree"}, "of_which_zero_point_kJ_mol": 10.6, "entropy_at_298_K_J_mol_K": -198.4, "parting": ["W–Cl 2.33 Å, order 1.02", "Al–C 2.78 Å, order 0.14"], "forming": ["W–C 2.22 Å, order 0.95", "Al–Cl 4.00 Å, order 0.00"], "other_bonds_between_the_two": ["O–Al 1.81 Å, order 0.79"], "charge_on_the_first_reactants_atoms_e": -0.17, "structure_Å": "W 0.00 0.00 0.00; C -2.09 -0.35 0.29; H -2.43 -0.87 -0.63; H -2.23 -1.04 1.13; H -2.71 0.54 0.45; Cl 2.09 0.26 0.98; O -0.14 1.24 -1.29; O 0.17 -1.65 -0.37; Al -0.58 2.82 -0.54; C 0.92 3.94 -0.07; H 1.80 3.34 0.22; H 1.23 4.57 -0.93; H 0.68 4.62 0.76; C -0.51 1.26 1.76; H -1.47 1.80 1.71; H 0.30 1.95 2.06; H -0.63 0.55 2.60; C -2.45 3.31 -0.72; H -2.85 3.73 0.21; H -2.56 4.10 -1.49; H -3.08 2.46 -1.02"}], "lowest_complexes_found": [{"what": "the products' complex", "enthalpy_over_the_free_reactants_at_298_K_kJ_mol": {"ωB97M-V": -173.7, "PW6B95-D3(BJ)": -172.9, "PBE0-D3(BJ)": -170.0, "r²SCAN-D4": -169.0, "range": "4.7 kJ/mol, 3% of their mean size", "signs": "agree"}, "entropy_at_298_K_J_mol_K": -190.0, "parting": ["W–Cl 2.67 Å, order 0.43", "Al–C 4.09 Å, order 0.00"], "forming": ["W–C 2.10 Å, order 1.12", "Al–Cl 2.31 Å, order 0.60"], "other_bonds_between_the_two": ["O–Al 1.85 Å, order 0.67"], "charge_on_the_first_reactants_atoms_e": -0.02}, {"what": "the reactants' complex", "enthalpy_over_the_free_reactants_at_298_K_kJ_mol": {"ωB97M-V": -74.4, "PW6B95-D3(BJ)": -77.0, "PBE0-D3(BJ)": -74.5, "r²SCAN-D4": -74.7, "range": "2.6 kJ/mol, 3% of their mean size", "signs": "agree"}, "entropy_at_298_K_J_mol_K": -194.5, "parting": ["W–Cl 2.29 Å, order 1.10", "Al–C 2.10 Å, order 0.62"], "forming": ["W–C 2.51 Å, order 0.45", "Al–Cl 4.09 Å, order 0.00"], "other_bonds_between_the_two": ["O–Al 1.89 Å, order 0.57"], "charge_on_the_first_reactants_atoms_e": 0.06}]}], "rates": {"°C": [100, 200, 300, 400], "log10_rate_constant_cm3_per_molecule_and_s": {"ωB97M-V": [-9.6, -10.4, -11.3, -11.9], "PW6B95-D3(BJ)": [-9.6, -10.5, -11.4, -12.0], "PBE0-D3(BJ)": [-9.8, -10.9, -11.8, -12.3], "r²SCAN-D4": [-10.2, -11.3, -12.1, -12.6], "CCSD(T)": [-9.8, -10.9, -11.8, -12.3], "range": [0.6, 0.9, 0.8, 0.7]}, "ωB97M-V_log10_chance_per_collision": [-0.1, -0.9, -1.8, -2.5], "ωB97M-V_limited_at_300_°C_by": "a saddle", "ωB97M-V_tunnelling_factor_at_the_highest_saddle": [1.0, 1.0, 1.0, 1.0]}, "doubts": ["Some of these results are doubtful; see the notes after them."], "notes_on_the_results": {"doubts": ["Its highest saddle lies below the free reactants in electronic energy, where transition-state theory overstates the rate. No barrier was sought on the way into the complex before it.", "At 100 °C and 1 bar a complex's free energy in ωB97M-V is 65 kJ/mol under both the free reactants' and the products'. So once collisions have cooled it the pair can be held there, and the products may come far more slowly than this rate, which counts only free reactants."]}, "run_times": ["search over shapes, conformers and spins, with the learned potential OrbMol-v2, 4 runs (8 to 13 atoms): 17 to 28 s each on 4 vCPUs (AMD EPYC, Intel Xeon).", "ωB97X-D3(BJ) relaxations and vibrations, and single points in four functionals, in PySCF, 2 runs (8 to 11 atoms): 191 to 248 s each on 8 vCPUs (AMD EPYC).", "ωB97X-D3(BJ) relaxations and vibrations, and single points in four functionals, in PySCF, 2 runs (10 to 13 atoms): 141 to 320 s each on 4 vCPUs (AMD EPYC).", "search for a reaction's path, with the learned potential OrbMol-v2 (21 atoms): 1,037 s on 16 vCPUs (AMD EPYC).", "ωB97X-D3(BJ) saddle search and vibrations, and single points in four functionals, in PySCF (21 atoms): 1,502 s on 8 vCPUs (AMD EPYC).", "ωB97X-D3(BJ) relaxation of a complex, its vibrations, and single points in four functionals, in PySCF, 2 runs (21 atoms): 2,319 to 3,010 s each on 8 vCPUs (AMD EPYC).", "CCSD(T) in a triple-zeta basis, and MP2 in that and a quadruple-zeta one, in PySCF (21 atoms): 7,884 s on 32 vCPUs (AMD EPYC).", "CCSD(T) in a triple-zeta basis, and MP2 in that and a quadruple-zeta one, in PySCF, 3 runs (8 to 13 atoms): 167 to 399 s each on 8 vCPUs (AMD EPYC, Intel Xeon).", "CCSD(T) in a triple-zeta basis, and MP2 in that and a quadruple-zeta one, in PySCF (11 atoms): 659 s on 16 vCPUs (AMD EPYC)."]}